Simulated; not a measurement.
{"series": "Adsorption of compounds of In on amorphous InGaZnO₄ with 6.9 OH per nm²", "what_changes": "the ligands", "about": "These values are gathered from the members' own records, and the series may have further members that aren't given here. A pair of members is compared in the methods that have both. The methods disagree on it if two put it in opposite orders, each by more than any stated margin, and it's otherwise too close to tell if one is within that margin. Signs are counted likewise. A percentage is null where the mean size is within the margin. Agreement between methods doesn't show that they're right.", "quantities": [{"quantity": "adsorption energy, in eV", "methods_and_checks": ["Plane-wave PAW DFT, with one adsorbate in a periodic slab's cell. A learned potential proposed the poses, r²SCAN+rVV10 relaxed the best, and the other functionals took its lowest structure, which they relaxed again on metals and left as it was elsewhere, so another form may be lower in them. Each value is for the lowest structure found in which the adsorbate stays whole, counted from the clean slab and the free adsorbate, and is negative for binding. A member that reacted in every start, or in effect in its lowest structure, is missing. Reactions weren't searched for and no barrier was calculated, so a member with no remark on a lower product may be only metastable too. Members can also differ in their cell, as each one's coverage shows, and unlike surfaces in their slab's thickness and in how fully they're ended."], "members": [{"member": "InCl3", "note": "0.9 per nm²; In bonded to the surface's O at 2.07 Å, hydrogen-bonded, with 1 In–Cl bond much stretched, with 1 In–O and 1 Zn–O bonds of the slab opened; counted from a metastable form of the clean slab; counted from the monomer, though its vapour can be largely dimers; its class is unchecked against measurements; its own record has a doubt", "r²SCAN+rVV10": -2.97, "rev-vdW-DF2": -2.42, "RPBE-D3": -2.19, "HSE06-D3": -2.95, "ωB97M-V": -2.87}, {"member": "InCp", "note": "0.9 per nm²; In bonded to the surface's O at 2.23 Å, with 3 In–C bonds much stretched, reaching below the outermost atoms; counted from a metastable form of the clean slab; its class is unchecked against measurements; its own record has a doubt", "r²SCAN+rVV10": -1.03, "rev-vdW-DF2": -0.74, "RPBE-D3": -0.74, "HSE06-D3": -0.92, "ωB97M-V": -0.93}, {"member": "InEt3", "note": "0.9 per nm²; In bonded to the surface's O at 2.29 Å; counted from a metastable form of the clean slab; its class is unchecked against measurements", "r²SCAN+rVV10": -1.56, "rev-vdW-DF2": -1.24, "RPBE-D3": -1.23, "HSE06-D3": -1.57, "ωB97M-V": -1.55}, {"member": "InMe2(dmp)", "note": "0.9 per nm²; In bonded to the surface's O at 2.25 Å, with 1 In–N bond much stretched, with 2 Zn–O bonds of the slab opened; counted from a metastable form of the clean slab; its class is unchecked against measurements; its own record has a doubt", "r²SCAN+rVV10": -1.24, "rev-vdW-DF2": -0.97, "RPBE-D3": -1.06, "HSE06-D3": -1.37, "ωB97M-V": -1.24}, {"member": "In(NMe2)3", "note": "0.9 per nm²; In bonded to the surface's O at 2.09 Å, hydrogen-bonded; counted from a metastable form of the clean slab; counted from the monomer, though its vapour can be largely dimers; its class is unchecked against measurements", "r²SCAN+rVV10": -3.42, "rev-vdW-DF2": -2.82, "RPBE-D3": -2.7, "HSE06-D3": -3.16, "ωB97M-V": -3.34}, {"member": "In(acac)3", "note": "0.4 per nm²; In bonded to the surface's O at 2.08 Å, hydrogen-bonded, with 1 In–O bond much stretched, with 1 Ga–O bond of the slab opened; counted from a metastable form of the clean slab; its class is unchecked against measurements; its own record has a doubt", "r²SCAN+rVV10": -2.04, "rev-vdW-DF2": -1.68, "RPBE-D3": -1.76, "HSE06-D3": -1.98, "ωB97M-V": -2.11}], "agreement": {"margin": 0.05, "all methods": {"on_each_member's_sign": {"agree": 6, "disagree": 0}, "on_each_pair's_order": {"agree": 15, "disagree": 0}}, "rev-vdW-DF2 against r²SCAN+rVV10": {"on_each_member's_sign": {"agree": 6, "disagree": 0}, "on_each_pair's_order": {"agree": 15, "disagree": 0}, "mean_difference": 0.398, "mean_absolute_difference_as_percent_of_the_mean_size": 19.5, "mean_absolute_difference_in_changes_between_members_as_percent_of_their_mean_size": 14.0}, "RPBE-D3 against r²SCAN+rVV10": {"on_each_member's_sign": {"agree": 6, "disagree": 0}, "on_each_pair's_order": {"agree": 15, "disagree": 0}, "mean_difference": 0.43, "mean_absolute_difference_as_percent_of_the_mean_size": 21.0, "mean_absolute_difference_in_changes_between_members_as_percent_of_their_mean_size": 24.7}, "HSE06-D3 against r²SCAN+rVV10": {"on_each_member's_sign": {"agree": 6, "disagree": 0}, "on_each_pair's_order": {"agree": 15, "disagree": 0}, "mean_difference": 0.0517, "mean_absolute_difference_as_percent_of_the_mean_size": 4.8, "mean_absolute_difference_in_changes_between_members_as_percent_of_their_mean_size": 13.3}, "ωB97M-V against r²SCAN+rVV10": {"on_each_member's_sign": {"agree": 6, "disagree": 0}, "on_each_pair's_order": {"agree": 15, "disagree": 0}, "mean_difference": 0.0367, "mean_absolute_difference_as_percent_of_the_mean_size": 2.9, "mean_absolute_difference_in_changes_between_members_as_percent_of_their_mean_size": 6.9}}}]}